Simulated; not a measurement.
{"material": "R-3m NiBr₂(0001) on F-43m BeSe(111)A", "family": "junctions of semiconductors and insulators", "design": {"substrate": "BeSe", "film": "NiBr2", "fit": 1}, "method": "One abrupt interface between two stoichiometric slabs in vacuum, at 0 K, with the film strained to the substrate. Indices are on the axes of each space group's standard setting. Each crystal was relaxed beforehand in r²SCAN+rVV10 in VASP. The learned potential PET-MAD ranked its faces and endings, and with D3 chose the arrangement, and but for magnetic metals and some other magnets set the film's thinning and inner displacements and each slab's far face, which DFT holds as they are. r²SCAN+rVV10 in our DFT code (PAW, 480 eV, dipole correction) relaxed up to 6 Å on each side of the interface, and the same atoms of each slab alone, for up to three pairs of endings. The values are those of the pair with the highest work of separation less the cost of its two cuts, which is the potential's less what the bare slabs gain in DFT. Band edges are those of the unstrained bulk crystals in HSE06, plus any spin–orbit shift from r²SCAN in VASP, lined up by the atoms' potentials in each slab's middle, and followed to the interface along any field there.", "check_against_measurements": {"summary": "The valence offsets were compared with published measurements on 103 pairs, whatever face was measured, and the conduction offsets on 40, many of them derived from measured gaps. They were 0.91 and 0.93 eV off (root mean square). Half of the valence offsets were within 0.38 eV, but 19 missed by over 1 eV, and the worst by 3.9 eV. Sorted afterwards, those with a face that is said to be made neutral by a partly filled plane, or with a warning of a field, did no better than predicting no change, and those with a gap of over 6 eV were about 1.2 eV off. The work and the dipole are unchecked. About a fifth of the library was added after this comparison: most of its magnets, ordered alloys and semimetals, every crystal of over 24 atoms, and those with Pr, Nd or a noble gas.", "properties": {"valence offset": {"bar": "missed, with a mean error in a change of 0.92 eV, against a bar of 0.35 and 1.76 for predicting no change", "least_change_taken_as_resolved": "0.95 eV"}, "conduction offset": {"bar": "missed, with a mean error in a change of 0.70 eV, against a bar of 0.35 and 1.42 for predicting no change", "least_change_taken_as_resolved": "0.95 eV"}}}, "known_limit": "Our DFT code often warns that a k-mesh, which is shifted off Γ, lacks the crystal's symmetry. For 107 bulk crystals with that warning, the HSE06 gaps were within 0.1 eV of VASP's. Its effect on the slabs is untested.", "warnings": ["HSE06 can miss a magnet's gap by over 1 eV. It makes those of iron(III)'s and chromium(III)'s oxides too wide, and those of manganese(II)'s compounds too narrow.", "Nothing tests how far the two crystals would react in time, or whether this interface could be grown. Other faces, endings or oxygen contents can give very different values."], "caution": "Some of these results are doubtful; see the notes after them.", "substrate": {"formula": "BeSe", "space_group": "F-43m", "lattice_lengths_A": [5.156, 5.156, 5.156], "face": "(111)A", "cells_in_the_ending": 4, "outer_planes_before_relaxing": "Be₃, Se₄ at 0.7 Å, Be₄ at 3.0 Å", "on_the_relaxed_bare_face": "each element's outermost atom lies at a depth of 0.0 Å for Be and 0.1 Å for Se", "hse06_gap_eV": 3.34, "r2scan_rvv10_gap_without_spin_orbit_coupling_eV": 3.06, "spin_orbit_coupling_included": true, "bare_ionisation_energy_eV": 5.63, "bare_electron_affinity_eV": 2.29}, "film": {"formula": "NiBr2", "space_group": "R-3m", "lattice_lengths_A": [3.643, 3.643, 18.213], "face": "(0001)", "cells_in_the_ending": 1, "outer_planes_before_relaxing": "Br, Ni at 1.4 Å, Br at 2.8 Å", "on_the_relaxed_bare_face": "each element's outermost atom lies at a depth of 0.0 Å for Br and 1.4 Å for Ni", "note": "The lattice lengths are the unstrained crystal's, and the bare levels the strained film's.", "hse06_gap_eV": 3.28, "r2scan_rvv10_gap_without_spin_orbit_coupling_eV": 1.82, "spin_orbit_coupling_included": true, "bare_ionisation_energy_eV": 7.15, "bare_electron_affinity_eV": 3.87}, "fit": "4 cells of NiBr₂(0001) on 4 of BeSe(111)A, with [2-1-10] along [10-1], in 46.0 Å² and 100 atoms; the film is strained by +0.1% and +0.1% in the plane and −0.1% along its normal", "values": {"valence_offset_eV": -1.8, "conduction_offset_eV": -1.86, "work_of_separation_J_per_m2": 0.3, "shortest_distance_across_A": 3.2, "interface_dipole_eV": -0.28, "alignment": "staggered (type II), with the lower conduction edge in NiBr₂ and the higher valence edge in BeSe"}, "standard_errors": {}, "definitions": {"valence_offset_eV": "The film's valence edge less the substrate's.", "conduction_offset_eV": "The film's conduction edge less the substrate's.", "work_of_separation_J_per_m2": "The energy to part the interface into two relaxed slabs, with the film still strained.", "shortest_distance_across_A": "The shortest distance between an atom of the substrate and one of the film.", "interface_dipole_eV": "How far joining raises the film's levels against the substrate's, from where a common vacuum level puts them."}, "search": ["the learned potential PET-MAD, with D3's dispersion, relaxed 32 placings of 2 pairs of endings, and has a work of separation of 0.33 J/m² for this one", "BeSe(111)A is made neutral by a partly filled outer plane, and ends, before relaxing and in 4 cells of its face, in Be₃, Se₄ at 0.7 Å, Be₄ at 3.0 Å", "NiBr₂ ends, before relaxing and in one cell of its face, in Br, Ni at 1.4 Å, Br at 2.8 Å", "the potential has no spin, and was given Mg in place of Ni", "in the search, magnetic NiBr₂ kept its bulk's structure throughout"], "other_endings": ["in the same DFT with BeSe ending in Se, Be₄ at 2.2 Å, Se₄ at 3.0 Å, which ranks 0.54 J/m² behind: valence offset −0.34 eV, conduction offset −0.40 eV, dipole +0.06 eV and work of separation 0.14 J/m², with a bare ionisation energy of 6.75 eV for BeSe and Br–Se nearest across (its joined cell's furthest atom, of Se, moved 2.18 Å; less sure, for a rearranged joined cell and a rearranged bare slab)"], "bonding": "shortest distance across 3.20 Å (Br–Be, the film's atom first); contacts within 1.17 times their covalent radii and 0.7 Å of both atoms' shortest: none", "magnetism": ["bulk NiBr₂ is antiferromagnetic, with 1.5 µB on Ni, which came lowest from 4 collinear starts in VASP's r²SCAN before it was relaxed, by 5 meV for each magnetic atom; longer and non-collinear orders weren't tried, and the real crystal's may differ", "in our DFT code's spheres, which differ from VASP's, its magnetic atoms nearest the interface have 1.5 µB on Ni, against 1.5 µB on Ni at the bare face; inside the slab they have 1.5 µB on Ni", "NiBr₂'s cells are counted as magnetic ones, and its slab's moments needn't cancel", "NiBr₂'s spin–orbit shifts are for one arbitrary direction of its spins", "with spins started as in the bulk, the joined cell has 8.0 µB, and its parts 8.0"], "moments_of_the_structures_atoms_bohr_magnetons": [0.0, 0.0, 0.0, 0.0, 0.0, 0.0, 0.0, -0.0, 0.0, 0.0, 0.0, 0.0, 0.0, -0.0, 0.0, -0.0, -0.0, 0.0, 0.0, 0.0, 0.0, 0.0, 0.0, 0.0, 0.0, 0.0, 0.0, 0.0, 0.0, 0.0, 0.0, 0.0, 0.0, 0.0, 0.0, 0.0, 0.0, 0.0, 0.0, 0.0, 0.0, 0.0, 0.0, 0.0, 0.0, 0.0, 0.0, 0.0, 0.0, 0.0, 0.0, 0.0, 0.0, 0.0, 0.0, 0.0, 0.0, 0.0, 0.0, 0.0, 0.0, 0.0, 0.0, 0.0, 0.17, 1.54, 0.17, -0.17, -1.53, -0.17, 0.17, 1.53, 0.17, 0.17, 1.54, 0.17, -0.17, -1.53, -0.17, 0.17, 1.53, 0.17, 0.17, 1.54, 0.17, -0.17, -1.53, -0.17, 0.17, 1.53, 0.17, 0.17, 1.54, 0.17, -0.17, -1.53, -0.17, 0.17, 1.53, 0.18], "structure": {"cell_A": [[7.291, 0.0, 0.0], [3.645, 6.314, 0.0], [0.0, 0.0, 53.76]], "symbols": "Be Se Se Se Se Be Be Be Be Se Se Se Se Be Be Be Be Se Se Se Se Be Be Be Be Se Se Se Se Be Be Be Be Se Se Se Se Be Be Be Be Se Se Se Se Be Be Be Be Se Se Se Se Be Be Be Be Se Se Se Se Be Be Be Br Ni Br Br Ni Br Br Ni Br Br Ni Br Br Ni Br Br Ni Br Br Ni Br Br Ni Br Br Ni Br Br Ni Br Br Ni Br Br Ni Br", "substrate_atoms": 64, "positions_from_the_learned_potential_A": [[1.83, 3.15, 7.2], [1.83, 1.05, 7.29], [3.64, 4.2, 7.3], [5.47, 1.05, 7.26], [7.3, 4.2, 7.29], [9.11, 5.4, 8.16], [7.17, 2.03, 8.16], [5.47, 5.26, 8.23], [3.77, 2.03, 8.16], [3.65, 2.1, 10.39], [5.47, 5.26, 10.41], [7.29, 2.1, 10.39], [9.12, 5.26, 10.39], [7.27, 0.01, 11.14], [1.82, 3.16, 11.13], [3.67, 0.01, 11.14], [5.47, 3.13, 11.13], [5.47, 3.16, 13.36], [7.29, 6.31, 13.36], [9.11, 3.16, 13.36], [0.0, 0.0, 13.36], [1.82, 1.05, 14.1], [3.65, 4.21, 14.1], [5.47, 1.05, 14.1], [7.29, 4.21, 14.1], [7.29, 4.21, 16.34], [5.47, 1.05, 16.34], [3.65, 4.21, 16.34], [1.82, 1.05, 16.34], [3.65, 2.1, 17.08], [5.47, 5.26, 17.08], [7.29, 2.1, 17.08], [9.11, 5.26, 17.08], [9.11, 5.26, 19.31], [7.29, 2.1, 19.31], [5.47, 5.26, 19.31], [3.65, 2.1, 19.31], [5.47, 3.16, 20.06], [7.29, 6.31, 20.06], [9.11, 3.16, 20.06], [0.0, 0.0, 20.06], [7.29, -0.0, 22.29], [1.82, 3.16, 22.29], [3.65, -0.0, 22.29], [5.47, 3.16, 22.29], [7.29, 4.21, 23.03], [5.47, 1.05, 23.03], [3.65, 4.21, 23.03], [1.82, 1.05, 23.03], [1.82, 1.05, 25.25], [3.65, 4.21, 25.25], [5.47, 1.05, 25.25], [7.29, 4.21, 25.24], [9.11, 5.26, 26.04], [7.29, 2.11, 26.04], [5.47, 5.26, 26.04], [3.64, 2.1, 25.95], [3.64, 2.1, 28.23], [5.38, 5.31, 28.26], [7.29, 2.0, 28.26], [9.2, 5.31, 28.26], [9.0, 3.22, 28.38], [7.29, 6.18, 28.39], [5.57, 3.22, 28.38], [1.81, 1.03, 46.56], [1.81, 3.14, 45.15], [3.64, 2.08, 43.73], [1.81, 3.14, 40.5], [3.64, 2.08, 39.08], [1.81, 1.03, 37.66], [3.64, 2.08, 34.43], [1.81, 1.03, 33.01], [1.81, 3.14, 31.6], [5.46, 1.03, 46.56], [5.46, 3.14, 45.15], [7.28, 2.08, 43.73], [5.46, 3.14, 40.5], [7.28, 2.08, 39.08], [5.46, 1.03, 37.66], [7.28, 2.08, 34.43], [5.46, 1.03, 33.01], [5.46, 3.14, 31.6], [7.28, 4.19, 46.56], [7.28, 6.29, 45.15], [9.11, 5.24, 43.73], [7.28, 6.29, 40.5], [9.11, 5.24, 39.08], [7.28, 4.19, 37.66], [9.11, 5.24, 34.43], [7.28, 4.19, 33.01], [7.28, 6.29, 31.6], [3.64, 4.19, 46.56], [3.64, 6.29, 45.15], [5.46, 5.24, 43.73], [3.64, 6.29, 40.5], [5.46, 5.24, 39.08], [3.64, 4.19, 37.66], [5.46, 5.24, 34.43], [3.64, 4.19, 33.01], [3.64, 6.29, 31.6]], "relaxed_positions_A": [[1.83, 3.15, 7.2], [1.83, 1.05, 7.29], [3.64, 4.2, 7.3], [5.47, 1.05, 7.26], [7.3, 4.2, 7.29], [9.11, 5.4, 8.16], [7.17, 2.03, 8.16], [5.47, 5.26, 8.23], [3.77, 2.03, 8.16], [3.65, 2.1, 10.39], [5.47, 5.26, 10.41], [7.29, 2.1, 10.39], [9.12, 5.26, 10.39], [7.27, 0.01, 11.14], [1.82, 3.16, 11.13], [3.67, 0.01, 11.14], [5.47, 3.13, 11.13], [5.47, 3.16, 13.36], [7.29, 6.31, 13.36], [9.11, 3.16, 13.36], [0.0, 0.0, 13.36], [1.82, 1.05, 14.1], [3.65, 4.21, 14.1], [5.47, 1.05, 14.1], [7.29, 4.21, 14.1], [7.29, 4.21, 16.34], [5.47, 1.05, 16.34], [3.65, 4.21, 16.34], [1.82, 1.05, 16.34], [3.65, 2.1, 17.08], [5.47, 5.26, 17.08], [7.29, 2.1, 17.08], [9.11, 5.26, 17.08], [9.11, 5.26, 19.31], [7.29, 2.1, 19.31], [5.47, 5.26, 19.31], [3.65, 2.1, 19.31], [5.47, 3.16, 20.06], [7.29, 6.31, 20.06], [9.11, 3.16, 20.06], [0.0, 0.0, 20.06], [7.29, 0.0, 22.29], [1.82, 3.16, 22.29], [3.65, 0.0, 22.29], [5.47, 3.16, 22.29], [7.29, 4.21, 23.03], [5.47, 1.05, 23.03], [3.65, 4.21, 23.03], [1.82, 1.05, 23.03], [1.82, 1.05, 25.26], [3.64, 4.21, 25.26], [5.47, 1.05, 25.26], [7.29, 4.21, 25.26], [9.11, 5.26, 26.04], [7.29, 2.1, 26.03], [5.47, 5.26, 26.03], [3.64, 2.1, 25.95], [3.64, 2.1, 28.24], [5.37, 5.31, 28.27], [7.29, 2.0, 28.27], [9.2, 5.31, 28.27], [9.0, 3.21, 28.4], [7.29, 6.19, 28.4], [5.57, 3.21, 28.4], [1.81, 1.03, 46.57], [1.81, 3.14, 45.15], [3.64, 2.08, 43.73], [1.81, 3.14, 40.5], [3.64, 2.08, 39.09], [1.81, 1.03, 37.67], [3.64, 2.08, 34.42], [1.81, 1.03, 33.01], [1.81, 3.14, 31.59], [5.46, 1.03, 46.57], [5.46, 3.14, 45.15], [7.28, 2.08, 43.73], [5.46, 3.14, 40.5], [7.28, 2.08, 39.09], [5.46, 1.03, 37.67], [7.28, 2.09, 34.43], [5.47, 1.03, 33.01], [5.46, 3.14, 31.59], [7.28, 4.19, 46.57], [7.28, 6.29, 45.15], [9.11, 5.24, 43.73], [7.28, 6.29, 40.5], [9.11, 5.24, 39.09], [7.28, 4.19, 37.67], [9.1, 5.24, 34.43], [7.28, 4.19, 33.01], [7.28, 6.29, 31.59], [3.64, 4.19, 46.57], [3.64, 6.29, 45.15], [5.46, 5.24, 43.73], [3.64, 6.29, 40.5], [5.46, 5.24, 39.09], [3.64, 4.19, 37.67], [5.46, 5.24, 34.43], [3.64, 4.2, 33.01], [3.64, 6.29, 31.59]], "largest_force_eV_per_A": 0.029}, "notes_on_the_results": {"warnings": ["BeSe's bare levels, and so the dipole, are those of its partly filled plane, and may be far from a real surface's. So may the line-up, where the crystals hardly bond."]}, "run_times": ["structure search with the learned potential PET-MAD and D3 (100 atoms): 290 s on 16 vCPUs (AMD EPYC).", "r²SCAN+rVV10 potentials and edges of a bulk crystal in our DFT code, 2 runs (2 to 6 atoms): 5 to 11 s each on 16 vCPUs (Intel Xeon).", "HSE06 band edges of a bulk crystal in our DFT code, 2 runs (2 to 6 atoms): 9 to 20 s each on 16 vCPUs (AMD EPYC, Intel Xeon).", "r²SCAN+rVV10 relaxation of a slab in our DFT code, 5 runs (36 to 100 atoms): 82 to 881 s each on 16 vCPUs (Intel Xeon).", "r²SCAN+rVV10 single point of a slab in our DFT code, 5 runs (36 to 100 atoms): 39 to 264 s each on 16 vCPUs (Intel Xeon)."]}